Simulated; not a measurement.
{"formula": "NaAl(CN2)2", "space_group": "Pbcn", "property": "Bader charges", "method": {"name": "r²SCAN, with Bader's analysis of the density", "program": "our DFT code", "known_error": "In our tests on over 100 crystals, our DFT code's and VASP's mean charges of an element differed by 0.01 e in the median, and by about 0.3 e at most, in perchlorates, where our DFT code's match a calculation with all the electrons."}, "notes": ["Sites are numbered by element in the order of the structure's list, and are given only where an element's atoms differ by 0.05 e or more.", "A Bader charge is not an oxidation state: in a salt it's usually smaller, and in an alloy it also counts how the atoms share the space.", "Our own script averages the atoms' charges, and gives any maximum of the density on a bond between two like atoms of a non-metal or metalloid to those atoms.", "The remaining notes are on the crystal's structure and ground state.", "The gap in r²SCAN is typically 20 to 30% too narrow, by our tests."], "structure": {"cell": {"a": 9.157, "b": 6.891, "c": 5.513}, "sites": [["Na", "4c", 0, 0.1179, 0.25], ["Al", "4c", 0, 0.6113, 0.25], ["C", "8d", 0.243, 0.3621, 0.0953], ["N", "8d", 0.1138, 0.4084, 0.0622], ["N", "8d", 0.1304, 0.1791, 0.625]], "relaxed_in": "r²SCAN", "starting_structure": "a guess, made by putting other elements into another crystal's structure, and relaxing or resizing it with learned potentials"}, "values": {"mean_charges_e": {"Na": 0.87, "Al": 2.56, "C": 1.8, "N": -1.76}, "charges_of_unlike_sites_e": {"N1": -1.81, "N2": -1.71}, "mean_basin_volumes_Å3": {"Na": 8.1, "Al": 3.5, "C": 6.2, "N": 15.7}}, "ground_state": {"method": "r²SCAN", "program": "our DFT code", "energy_above_hull_meV_per_atom": 0, "magnetic_order": "none"}, "run_times": {"this_property": ["Our DFT code, r²SCAN single point with Bader charges (32 atoms, 120 k-points): 17 s on 16 vCPUs (Intel Xeon)."]}}